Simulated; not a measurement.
{"series": "OH replaced by Cl, on hydroxylated wurtzite ZnO(0001), with 5.6 bridging OH per nm²", "what_changes": "the coverage", "about": "These values are gathered from the members' own records, and the series may have further members that aren't given here. A pair of members is compared in the methods that have both. The methods disagree on it if two put it in opposite orders, each by more than any stated margin, and it's otherwise too close to tell if one is within that margin. Signs are counted likewise. A percentage is null where the mean size is within the margin. Agreement between methods doesn't show that they're right.", "quantities": [{"quantity": "the mean energy of OH(surface) + HCl(g) → Cl(surface) + H₂O(g), in eV", "methods_and_checks": ["r²SCAN+rVV10, on the lowest structures that a search on learned potentials and DFT's relaxations found. A mean or a change counts from the starting surface. RPBE, rev-vdW-DF2 and HSE06 are single points on the r²SCAN+rVV10 structures and lattice, and of those only rev-vdW-DF2 has dispersion. The cell keeps the untreated lattice, so a modified layer can be strained. Energies have no zero-point, thermal or spin–orbit terms, and none is a barrier. These values haven't been checked against measurements."], "members": [{"member": "0.9 per nm², or 1/12 for each (1×1) cell of the unreconstructed face", "note": "Back bonds broken in the cell, besides those of the atoms that were exchanged: 2 (2 of them to the starting surface's bridging OH, NHₓ or F). Added atoms that lie beneath a neighbour: 0. New bonds among the surface's own atoms: 2 Zn–O. A structure with no broken back bond, and no added atom beneath a neighbour, is within 0.01 eV for each added atom, which is too near to rank.", "r²SCAN+rVV10": -1.19, "RPBE": -1.13, "rev-vdW-DF2": -1.12, "HSE06": -1.23}, {"member": "1.8 per nm², or 1/6 for each (1×1) cell of the unreconstructed face", "note": "Back bonds broken in the cell, besides those of the atoms that were exchanged: 2 (2 of them to the starting surface's bridging OH, NHₓ or F). Added atoms that lie beneath a neighbour: 0. New bonds among the surface's own atoms: 2 Zn–O.", "r²SCAN+rVV10": -1.15, "RPBE": -1.08, "rev-vdW-DF2": -1.09, "HSE06": -1.18}, {"member": "3.7 per nm², or 1/3 for each (1×1) cell of the unreconstructed face", "note": "The added atoms lie on the surface, and break none of its back bonds.", "r²SCAN+rVV10": -1.06, "RPBE": -0.99, "rev-vdW-DF2": -1.01, "HSE06": -1.08}, {"member": "5.5 per nm², or 1/2 for each (1×1) cell of the unreconstructed face", "note": "The added atoms lie on the surface, and break none of its back bonds.", "r²SCAN+rVV10": -0.93, "RPBE": -0.87, "rev-vdW-DF2": -0.89, "HSE06": -0.95}], "agreement": {"margin": 0.03, "all methods": {"on_each_member's_sign": {"agree": 4, "disagree": 0}, "on_each_pair's_order": {"agree": 5, "disagree": 0, "too_close_to_tell": 1}}, "RPBE against r²SCAN+rVV10": {"on_each_member's_sign": {"agree": 4, "disagree": 0}, "on_each_pair's_order": {"agree": 6, "disagree": 0}, "mean_difference": 0.065, "mean_absolute_difference_as_percent_of_the_mean_size": 6.0, "mean_absolute_difference_in_changes_between_members_as_percent_of_their_mean_size": 4.6}, "rev-vdW-DF2 against r²SCAN+rVV10": {"on_each_member's_sign": {"agree": 4, "disagree": 0}, "on_each_pair's_order": {"agree": 5, "disagree": 0, "too_close_to_tell": 1}, "mean_difference": 0.055, "mean_absolute_difference_as_percent_of_the_mean_size": 5.1, "mean_absolute_difference_in_changes_between_members_as_percent_of_their_mean_size": 11.5}, "HSE06 against r²SCAN+rVV10": {"on_each_member's_sign": {"agree": 4, "disagree": 0}, "on_each_pair's_order": {"agree": 6, "disagree": 0}, "mean_difference": -0.0275, "mean_absolute_difference_as_percent_of_the_mean_size": 2.5, "mean_absolute_difference_in_changes_between_members_as_percent_of_their_mean_size": 8.0}}}, {"quantity": "the rise of the vacuum level over the slab's inside, in eV", "methods_and_checks": [{"for": ["0.9 per nm², or 1/12 for each (1×1) cell of the unreconstructed face", "1.8 per nm², or 1/6 for each (1×1) cell of the unreconstructed face"], "about": "r²SCAN+rVV10, on the lowest structures that a search on learned potentials and DFT's relaxations found. A mean or a change counts from the starting surface. RPBE, rev-vdW-DF2 and HSE06 are single points on the r²SCAN+rVV10 structures and lattice, and of those only rev-vdW-DF2 has dispersion. The cell keeps the untreated lattice, so a modified layer can be strained. Energies have no zero-point, thermal or spin–orbit terms, and none is a barrier. These values haven't been checked against measurements. A rebuilt layer's shift of levels depends on the structure that its search ended in, which all the methods share. In 76 such layers a second search moved it by a mean 22% (0.24 eV) in r²SCAN+rVV10, and by up to 2 eV, with a change of sign. It moved 78 plain overlayers' shifts by a mean 4%, and seven of those by 0.05 to 0.5 eV."}, {"for": ["3.7 per nm², or 1/3 for each (1×1) cell of the unreconstructed face", "5.5 per nm², or 1/2 for each (1×1) cell of the unreconstructed face"], "about": "r²SCAN+rVV10, on the lowest structures that a search on learned potentials and DFT's relaxations found. A mean or a change counts from the starting surface. RPBE, rev-vdW-DF2 and HSE06 are single points on the r²SCAN+rVV10 structures and lattice, and of those only rev-vdW-DF2 has dispersion. The cell keeps the untreated lattice, so a modified layer can be strained. Energies have no zero-point, thermal or spin–orbit terms, and none is a barrier. These values haven't been checked against measurements."}], "members": [{"member": "0.9 per nm², or 1/12 for each (1×1) cell of the unreconstructed face", "r²SCAN+rVV10": 0.74, "RPBE": 0.71, "rev-vdW-DF2": 0.7, "HSE06": 0.79}, {"member": "1.8 per nm², or 1/6 for each (1×1) cell of the unreconstructed face", "r²SCAN+rVV10": 1.37, "RPBE": 1.32, "rev-vdW-DF2": 1.3, "HSE06": 1.45}, {"member": "3.7 per nm², or 1/3 for each (1×1) cell of the unreconstructed face", "r²SCAN+rVV10": 2.34, "RPBE": 2.25, "rev-vdW-DF2": 2.21, "HSE06": 2.46}, {"member": "5.5 per nm², or 1/2 for each (1×1) cell of the unreconstructed face", "r²SCAN+rVV10": 3.11, "RPBE": 2.98, "rev-vdW-DF2": 2.93, "HSE06": 3.27}], "agreement": {"margin": 0.03, "all methods": {"on_each_member's_sign": {"agree": 4, "disagree": 0}, "on_each_pair's_order": {"agree": 6, "disagree": 0}}, "RPBE against r²SCAN+rVV10": {"on_each_member's_sign": {"agree": 4, "disagree": 0}, "on_each_pair's_order": {"agree": 6, "disagree": 0}, "mean_difference": -0.075, "mean_absolute_difference_as_percent_of_the_mean_size": 4.0, "mean_absolute_difference_in_changes_between_members_as_percent_of_their_mean_size": 4.2}, "rev-vdW-DF2 against r²SCAN+rVV10": {"on_each_member's_sign": {"agree": 4, "disagree": 0}, "on_each_pair's_order": {"agree": 6, "disagree": 0}, "mean_difference": -0.105, "mean_absolute_difference_as_percent_of_the_mean_size": 5.6, "mean_absolute_difference_in_changes_between_members_as_percent_of_their_mean_size": 5.9}, "HSE06 against r²SCAN+rVV10": {"on_each_member's_sign": {"agree": 4, "disagree": 0}, "on_each_pair's_order": {"agree": 6, "disagree": 0}, "mean_difference": 0.103, "mean_absolute_difference_as_percent_of_the_mean_size": 5.4, "mean_absolute_difference_in_changes_between_members_as_percent_of_their_mean_size": 4.6}}}, {"quantity": "the energy to take off ZnCl₂(g), in eV", "methods_and_checks": ["r²SCAN+rVV10. Each value is one local removal from the lowest structure that a search found, with ligands from within 5 Å. What stays behind was only relaxed, so a value is an upper bound, and can jump by several eV between members with the atom that was within reach and how well its hole heals. All the methods share those structures, so their agreement doesn't make such a jump a trend in etching. None has been checked against a measurement. RPBE, rev-vdW-DF2 and HSE06 are single points on the r²SCAN+rVV10 structures and lattice, and of those only rev-vdW-DF2 has dispersion. The cell keeps the untreated lattice, so a modified layer can be strained. Energies have no zero-point, thermal or spin–orbit terms, and none is a barrier."], "members": [{"member": "1.8 per nm², or 1/6 for each (1×1) cell of the unreconstructed face", "note": "Bonds cut: 4 Zn–O and 4 Zn–Cl. It had none of its 2 ligands, and took 2 from other atoms. With the rest in its lowest known form it would be 4.69 eV in r²SCAN+rVV10.", "r²SCAN+rVV10": 4.96, "RPBE": 2.93, "rev-vdW-DF2": 4.25, "HSE06": 4.05}, {"member": "3.7 per nm², or 1/3 for each (1×1) cell of the unreconstructed face", "note": "Bonds cut: 3 Zn–O and 4 Zn–Cl. It had 1 of its 2 ligands, and took 1 from other atoms.", "r²SCAN+rVV10": 4.12, "RPBE": 2.34, "rev-vdW-DF2": 3.56, "HSE06": 3.19}, {"member": "5.5 per nm², or 1/2 for each (1×1) cell of the unreconstructed face", "note": "Bonds cut: 3 Zn–O and 4 Zn–Cl. It had 1 of its 2 ligands, and took 1 from other atoms.", "r²SCAN+rVV10": 3.86, "RPBE": 2.02, "rev-vdW-DF2": 3.32, "HSE06": 2.86}], "agreement": {"margin": 0.03, "all methods": {"on_each_member's_sign": {"agree": 3, "disagree": 0}, "on_each_pair's_order": {"agree": 3, "disagree": 0}}, "RPBE against r²SCAN+rVV10": {"on_each_member's_sign": {"agree": 3, "disagree": 0}, "on_each_pair's_order": {"agree": 3, "disagree": 0}, "mean_difference": -1.88, "mean_absolute_difference_as_percent_of_the_mean_size": 43.7, "mean_absolute_difference_in_changes_between_members_as_percent_of_their_mean_size": 22.7}, "rev-vdW-DF2 against r²SCAN+rVV10": {"on_each_member's_sign": {"agree": 3, "disagree": 0}, "on_each_pair's_order": {"agree": 3, "disagree": 0}, "mean_difference": -0.603, "mean_absolute_difference_as_percent_of_the_mean_size": 14.0, "mean_absolute_difference_in_changes_between_members_as_percent_of_their_mean_size": 15.5}, "HSE06 against r²SCAN+rVV10": {"on_each_member's_sign": {"agree": 3, "disagree": 0}, "on_each_pair's_order": {"agree": 3, "disagree": 0}, "mean_difference": -0.947, "mean_absolute_difference_as_percent_of_the_mean_size": 21.9, "mean_absolute_difference_in_changes_between_members_as_percent_of_their_mean_size": 8.2}}}]}